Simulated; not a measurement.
{"reaction": "YCl3 + SiH2I2 → YCl2I + SiH2ClI", "what": "Exchange of ligands in the gas: Cl on Y changes places with I on the Si of SiH2I2.", "about": "One reaction of two uncharged molecules in the gas. The first is a precursor for atomic layer or chemical vapour deposition, a fragment of one or the product of its earlier exchanges, and the other a co-reactant, etchant, by-product or radical that it may meet. Such reactions run where doses overlap, and are only analogues of those on a surface. The reaction was listed by rule, so the same pair may react faster in another way, and its molecules may never have been made. Each is taken as a monomer, though some, such as BH3 and many of Al's, dimerise. Formulas show which atoms are joined, and no multiple bonds.", "method": {"program": "PySCF 2.15.1, in Gaussian basis sets with density fitting. Elements beyond Kr have scalar-relativistic core potentials, and lighter ones no relativity.", "search": "The learned potential OrbMol-v2 searched each molecule's shapes, conformers and spins. It sought the path from random guesses with the bonds half made, and by drawing the free molecules together, and followed each saddle down on both sides. Isomers of one complex are taken to interconvert freely.", "structures": "The lowest few forms of each molecule and the lowest path's saddles were relaxed in ωB97X-D3(BJ), in def2-TZVP with def2-SVP on C and H. So were that path's intermediates, and the reactants' complex and the deepest one where the potential binds them by over 34 kJ/mol, in one whole spin. That functional also gave the harmonic vibrations (by finite differences), the dipoles, the Mayer bond orders and the Hirshfeld charges, whose free atoms are spherical, spin-restricted Hartree–Fock ones.", "energies": "Single points on those structures in def2-TZVPD, with no counterpoise correction. ωB97M-V is the main method, and each molecule has the spin that is lowest in it. Open shells are unrestricted, and so is a singlet saddle, pair's complex or molecule with a partly filled d shell, where ωB97X-D3(BJ) finds that lower. Those states were tested for stability only in that functional, from which the others start. The d⁰ molecules of Cr, Ru and Os were tested too, unless a doubt says otherwise, but are taken as open shells only where all four functionals prefer that by 8 kJ/mol or more, since exact exchange favours it. Other singlet molecules are restricted and untested. r²SCAN has no exact exchange, and usually puts barriers too low. Spin–orbit coupling is left out, but for the levels of free O, OH and halogen atoms, which are from separate first-order PBE0 runs in our DFT code.", "CCSD(T)": "On restricted Hartree–Fock orbitals with a frozen core, in def2-TZVPP, plus MP2's change on going to def2-QZVPP. It isn't extrapolated to a complete basis. Transition metals' outer s and p shells, and the d shells of Ga to Br and In to I, are correlated in these valence bases with no counterpoise correction, which overbinds their saddles and complexes (by up to 26 kJ/mol, or 39%, in a few tests in MP2).", "thermal_terms": "Ideal gases at 1 bar, of rigid rotors with unscaled harmonic vibrations, each in one conformer. The entropy of modes under about 100 cm⁻¹ is damped by Grimme's formula. All the methods share these terms.", "rates": "Transition-state theory from the free reactants over each saddle, with Eckart's tunnelling. That is in series with their meeting, as hard spheres 5 Å across, and with the products' parting, by detailed balance with such a meeting (or for a single product, with its falling apart at kT/h). They're forward rates, in the limit of high pressure, with any complex in a steady state. An error of 10 kJ/mol changes one eightfold at 300 °C. The shared entropies' error can be tenfold too, and isn't in the spread."}, "known_errors": ["Against measurements on small molecules, ωB97M-V missed three of our five marks. Its reaction enthalpies are off by 7 kJ/mol on average (8%) in 27 cases with no transition metal, which passed, and by 20 (24%) in 14 with one, which missed. Its 16 rates of abstraction are off threefold on average, which passed. Its 12 other rates are off twentyfold, and their changes between like cases by 106%, which missed. The worst are its only two of transition metals: Ti(NMe2)4 with NH3 is ten million times too slow, for no known reason, and Fe(CO)4 with H2, which changes spin, 20,000 times too fast. Its 20 activation energies are off by 7 kJ/mol (42%), which missed. In that order CCSD(T), which lacks that Ti case, is off by 6%, 16%, elevenfold, eightfold and 21%. Four more cases have no calculated rate. Nearly all the rates are of silanes and germanes, and none is of Mo, W, Ru, Rh or Ir, nor of an exchange between centres, a silylation, an addition to an oxo or a transfer of O.", "In 47 random cases with a rate, most of them small, a separate search from other random starts gave one over ten times higher in 1 (2%), by 300,000 times, and over ten times lower in 2.", "DFT refines only the potential's lowest saddle for a stage, unless that fails. "], "molecules": {"YCl3": {"spin": "singlet", "reacting_bonds": ["Y–Cl 2.43 Å, order 1.02"], "charges_e": ["Y +0.87"], "dipole_D": 0.06, "symmetry_number": 6}, "SiH2I2": {"spin": "singlet", "reacting_bonds": ["Si–I 2.41 Å, order 1.18"], "charges_e": ["Si +0.24"], "dipole_D": 0.84, "symmetry_number": 2}, "YCl2I": {"spin": "singlet", "reacting_bonds": ["Y–I 2.77 Å, order 1.07"], "charges_e": ["Y +0.80"], "dipole_D": 0.11, "symmetry_number": 2}, "SiH2ClI": {"spin": "singlet", "reacting_bonds": ["Si–Cl 2.04 Å, order 1.18"], "charges_e": ["Si +0.30"], "dipole_D": 1.06, "symmetry_number": 1}}, "reaction_enthalpy_at_298_K_kJ_mol": {"ωB97M-V": -6.2, "PW6B95-D3(BJ)": -4.8, "PBE0-D3(BJ)": -3.8, "r²SCAN-D4": -4.8, "CCSD(T)": -5.8, "range": "2.4 kJ/mol, of values near zero", "signs": "agree"}, "of_which_zero_point_kJ_mol": 1.2, "reaction_entropy_at_298_K_J_mol_K": 12.7, "ωB97M-V_reaction_free_energy_at_1_bar_kJ_mol": {"100 °C": -11.0, "200 °C": -12.3, "300 °C": -13.6, "400 °C": -14.8}, "paths": [{"whole_spin": "singlet", "tries": 192, "path": "The lowest found. A lower one may exist.", "stages": [{"saddle_between": "the reactants' complex and the products' complex, by descents in DFT", "imaginary_mode_cm-1": "136i", "enthalpy_over_the_free_reactants_at_298_K_kJ_mol": {"ωB97M-V": 11.0, "PW6B95-D3(BJ)": 1.2, "PBE0-D3(BJ)": 1.6, "r²SCAN-D4": 7.3, "CCSD(T)": 7.9, "range": "9.8 kJ/mol, of values near zero", "signs": "too near zero to tell"}, "of_which_zero_point_kJ_mol": 2.9, "entropy_at_298_K_J_mol_K": -170.2, "parting": ["Y–Cl 2.59 Å, order 0.55", "Si–I 2.79 Å, order 0.61"], "forming": ["Y–I 2.88 Å, order 0.64", "Si–Cl 2.37 Å, order 0.62"], "charge_on_the_first_reactants_atoms_e": -0.06, "structure_Å": "Y 0.00 0.00 0.00; Cl 0.29 0.78 2.46; Cl 0.66 -2.29 -0.45; Cl -2.12 0.79 -0.88; I 2.19 4.93 1.85; Si 0.63 3.06 1.92; H -0.54 3.26 1.05; H 0.29 3.20 3.35; I 2.05 2.01 -0.23"}], "lowest_complexes_found": [{"what": "the products' complex", "enthalpy_over_the_free_reactants_at_298_K_kJ_mol": {"ωB97M-V": -73.1, "PW6B95-D3(BJ)": -78.3, "PBE0-D3(BJ)": -71.2, "r²SCAN-D4": -65.8, "range": "12.5 kJ/mol, 17% of their mean size", "signs": "agree"}, "entropy_at_298_K_J_mol_K": -164.1, "parting": ["Y–Cl 2.92 Å, order 0.24", "Si–I 3.96 Å, order 0.03"], "forming": ["Y–I 2.80 Å, order 0.98", "Si–Cl 2.07 Å, order 1.06"], "other_bonds_between_the_two": ["Y–I 3.12 Å, order 0.32"], "charge_on_the_first_reactants_atoms_e": -0.14}, {"what": "the reactants' complex", "enthalpy_over_the_free_reactants_at_298_K_kJ_mol": {"ωB97M-V": -66.9, "PW6B95-D3(BJ)": -74.9, "PBE0-D3(BJ)": -68.1, "r²SCAN-D4": -60.6, "range": "14.3 kJ/mol, 21% of their mean size", "signs": "agree"}, "entropy_at_298_K_J_mol_K": -168.0, "parting": ["Y–Cl 2.46 Å, order 0.97", "Si–I 2.43 Å, order 1.09"], "forming": ["Y–I 3.14 Å, order 0.30", "Si–Cl 3.73 Å, order 0.02"], "other_bonds_between_the_two": ["Y–I 3.14 Å, order 0.30"], "charge_on_the_first_reactants_atoms_e": -0.45}]}], "rates": {"°C": [100, 200, 300, 400], "log10_rate_constant_cm3_per_molecule_and_s": {"ωB97M-V": [-17.0, -16.5, -16.3, -16.0], "PW6B95-D3(BJ)": [-15.6, -15.5, -15.4, -15.3], "PBE0-D3(BJ)": [-15.6, -15.5, -15.4, -15.3], "r²SCAN-D4": [-16.4, -16.1, -15.9, -15.7], "CCSD(T)": [-16.5, -16.2, -16.0, -15.8], "range": [1.4, 1.0, 0.9, 0.7]}, "ωB97M-V_log10_chance_per_collision": [-7.3, -6.9, -6.7, -6.5], "ωB97M-V_limited_at_300_°C_by": "a saddle", "ωB97M-V_tunnelling_factor_at_the_highest_saddle": [1.0, 1.0, 1.0, 1.0]}, "run_times": ["search over shapes, conformers and spins, with the learned potential OrbMol-v2, 4 runs (4 to 5 atoms): 12 to 27 s each on 4 vCPUs (AMD EPYC).", "ωB97X-D3(BJ) relaxations and vibrations, and single points in four functionals, in PySCF, 2 runs (4 atoms): 78 to 85 s each on 8 vCPUs (AMD EPYC, Intel Xeon).", "ωB97X-D3(BJ) relaxations and vibrations, and single points in four functionals, in PySCF, 2 runs (5 atoms): 95 to 118 s each on 4 vCPUs (AMD EPYC).", "search for a reaction's path, with the learned potential OrbMol-v2, 2 runs (9 atoms): 178 to 281 s each on 16 vCPUs (AMD EPYC).", "ωB97X-D3(BJ) saddle search and vibrations, and single points in four functionals, in PySCF (9 atoms): 1,676 s on 16 vCPUs (Intel Xeon).", "ωB97X-D3(BJ) relaxation of a complex, its vibrations, and single points in four functionals, in PySCF, 2 runs (9 atoms): 638 to 715 s each on 16 vCPUs (AMD EPYC).", "CCSD(T) in a triple-zeta basis, and MP2 in that and a quadruple-zeta one, in PySCF (9 atoms): 3,164 s on 32 vCPUs (AMD EPYC).", "CCSD(T) in a triple-zeta basis, and MP2 in that and a quadruple-zeta one, in PySCF, 3 runs (4 to 5 atoms): 117 to 235 s each on 8 vCPUs (AMD EPYC, Intel Xeon).", "CCSD(T) in a triple-zeta basis, and MP2 in that and a quadruple-zeta one, in PySCF (5 atoms): 82 s on 4 vCPUs (AMD EPYC)."]}